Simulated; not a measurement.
{"material": "I4/mmm Bi₂O₂Te(101) on I4₁/amd ZrSiO₄(100)", "family": "junctions of semiconductors and insulators", "design": {"substrate": "ZrSiO4", "film": "Bi2O2Te", "fit": 1}, "method": "One abrupt interface between two stoichiometric slabs in vacuum, at 0 K, with the film strained to the substrate. Indices are on the axes of each space group's standard setting. Each crystal was relaxed beforehand in r²SCAN+rVV10 in VASP. The learned potential PET-MAD ranked its faces and endings, and with D3 chose the arrangement, and but for magnetic metals and some other magnets set the film's thinning and inner displacements and each slab's far face, which DFT holds as they are. r²SCAN+rVV10 in our DFT code (PAW, 480 eV, dipole correction) relaxed up to 6 Å on each side of the interface, and the same atoms of each slab alone, for up to three pairs of endings. The values are those of the pair with the highest work of separation less the cost of its two cuts, which is the potential's less what the bare slabs gain in DFT. Band edges are those of the unstrained bulk crystals in HSE06, plus any spin–orbit shift, lined up by the atoms' potentials in each slab's middle, and followed to the interface along any field there. The spin–orbit shifts of Bi₂O₂Te are HSE06's own, on that build. They're how far the whole zone's edges move, against the mean potential, when the coupling is turned on. The spin–orbit shifts of ZrSiO₄ are from r²SCAN in VASP.", "check_against_measurements": {"summary": "The valence offsets were compared with published measurements on 103 pairs, whatever face was measured, and the conduction offsets on 40, many of them derived from measured gaps. They were 0.91 and 0.93 eV off (root mean square). Half of the valence offsets were within 0.38 eV, but 19 missed by over 1 eV, and the worst by 3.9 eV. Sorted afterwards, those with a face that is said to be made neutral by a partly filled plane, or with a warning of a field, did no better than predicting no change, and those with a gap of over 6 eV were about 1.2 eV off. The work and the dipole are unchecked. About a fifth of the library was added after this comparison: most of its magnets, ordered alloys and semimetals, every crystal of over 24 atoms, and those with Pr, Nd or a noble gas.", "properties": {"valence offset": {"bar": "missed, with a mean error in a change of 0.92 eV, against a bar of 0.35 and 1.76 for predicting no change", "least_change_taken_as_resolved": "0.95 eV"}, "conduction offset": {"bar": "missed, with a mean error in a change of 0.70 eV, against a bar of 0.35 and 1.42 for predicting no change", "least_change_taken_as_resolved": "0.95 eV"}}}, "known_limit": "Our DFT code often warns that a k-mesh, which is shifted off Γ, lacks the crystal's symmetry. For 107 bulk crystals with that warning, the HSE06 gaps were within 0.1 eV of VASP's. Its effect on the slabs is untested.", "warnings": ["Nothing tests how far the two crystals would react in time, or whether this interface could be grown. Other faces, endings or oxygen contents can give very different values."], "caution": "Some of these results are doubtful; see the notes after them.", "substrate": {"formula": "ZrSiO4", "space_group": "I4_1/amd", "lattice_lengths_A": [6.605, 6.605, 5.99], "face": "(100)", "cells_in_the_ending": 1, "outer_planes_before_relaxing": "O₂, Zr₂Si₂O₄ at 1.2 Å, O₂ at 2.4 Å", "on_the_relaxed_bare_face": "each element's outermost atom lies at a depth of 0.0 Å for O, 1.1 Å for Si and 1.2 Å for Zr", "hse06_gap_eV": 6.49, "r2scan_rvv10_gap_without_spin_orbit_coupling_eV": 5.27, "spin_orbit_coupling_included": true, "bare_ionisation_energy_eV": 9.01, "bare_electron_affinity_eV": 2.52}, "film": {"formula": "Bi2O2Te", "space_group": "I4/mmm", "lattice_lengths_A": [3.98, 3.98, 12.696], "face": "(101)", "cells_in_the_ending": 1, "outer_planes_before_relaxing": "Bi, O at 0.4 Å, Te at 1.3 Å, O at 2.3 Å", "on_the_relaxed_bare_face": "each element's outermost atom lies at a depth of 0.0 Å for Bi, 0.2 Å for O and 0.9 Å for Te", "note": "The lattice lengths are the unstrained crystal's, and the bare levels the strained film's.", "hse06_gap_eV": 0.1, "r2scan_rvv10_gap_without_spin_orbit_coupling_eV": 0.18, "spin_orbit_coupling_included": true, "bare_ionisation_energy_eV": 4.18, "bare_electron_affinity_eV": 4.08}, "fit": "3 cells of Bi₂O₂Te(101) on 2 of ZrSiO₄(100), with [13-1] along [01-1], in 79.1 Å² and 234 atoms; the film is strained by +0.3% and −0.7% in the plane and +0.4% along its normal", "values": {"valence_offset_eV": 3.47, "conduction_offset_eV": -2.92, "work_of_separation_J_per_m2": 0.57, "shortest_distance_across_A": 1.98, "interface_dipole_eV": -1.34, "alignment": "straddling (type I), with the lower conduction edge in Bi₂O₂Te and the higher valence edge in Bi₂O₂Te"}, "standard_errors": {}, "definitions": {"valence_offset_eV": "The film's valence edge less the substrate's.", "conduction_offset_eV": "The film's conduction edge less the substrate's.", "work_of_separation_J_per_m2": "The energy to part the interface into two relaxed slabs, with the film still strained.", "shortest_distance_across_A": "The shortest distance between an atom of the substrate and one of the film.", "interface_dipole_eV": "How far joining raises the film's levels against the substrate's, from where a common vacuum level puts them."}, "search": ["the learned potential PET-MAD, with D3's dispersion, relaxed 32 placings, and has a work of separation of 0.62 J/m² for this one", "ZrSiO₄ ends, before relaxing and in one cell of its face, in O₂, Zr₂Si₂O₄ at 1.2 Å, O₂ at 2.4 Å", "Bi₂O₂Te ends, before relaxing and in one cell of its face, in Bi, O at 0.4 Å, Te at 1.3 Å, O at 2.3 Å"], "other_endings": [], "bonding": "shortest distance across 1.98 Å (O–Zr, the film's atom first); contacts within 1.17 times their covalent radii and 0.7 Å of both atoms' shortest: O–Zr 1.3 per nm² at 1.98 Å, Bi–O 1.3 per nm² at 2.40 Å", "structure": {"cell_A": [[5.99, 6.605, 0.0], [-5.99, 6.605, 0.0], [0.0, 0.0, 56.0]], "symbols": "O O Zr Zr Si Si O O O O O O O O Zr Zr Si Si O O O O O O O O Zr Zr Si Si O O O O O O O O Zr Zr Si Si O O O O O O O O Zr Zr Si Si O O O O O O O O Zr Zr Si Si O O O O O O O O Zr Zr Si Si O O O O O O O O Zr Zr Si Si O O O O O O O O Zr Zr Si Si O O O O O O O O Zr Zr Si Si O O O O O O O O Zr Zr Si Si O O O O O O O O Zr Zr Si Si O O O O O O Bi O Te O Bi Bi O Te O Bi Bi O Te O Bi Bi O Te O Bi Bi O Te O Bi Bi O Te O Bi Bi O Te O Bi Bi O Te O Bi Bi O Te O Bi Bi O Te O Bi Bi O Te O Bi Bi O Te O Bi Bi O Te O Bi Bi O Te O Bi Bi O Te O Bi Bi O Te O Bi Bi O Te O Bi Bi O Te O Bi", "substrate_atoms": 144, "positions_from_the_learned_potential_A": [[-1.24, 9.91, 6.94], [-0.26, 6.6, 6.94], [-4.56, 6.6, 8.16], [-2.92, 9.91, 8.16], [-0.03, 3.3, 8.0], [-1.47, 6.6, 8.0], [1.11, 2.11, 7.98], [-2.6, 7.79, 7.99], [1.11, 4.49, 7.98], [3.39, 5.41, 7.98], [-0.49, 6.6, 9.35], [-1.01, 9.91, 9.35], [-4.09, 6.6, 10.2], [2.59, 3.3, 10.2], [-1.48, 9.91, 11.41], [5.97, 6.61, 11.41], [-3.0, 6.6, 11.41], [1.51, 3.3, 11.41], [4.06, 5.38, 11.42], [0.44, 4.52, 11.42], [-1.93, 7.83, 11.42], [0.44, 2.08, 11.42], [2.57, 3.3, 12.63], [-4.07, 6.61, 12.63], [-1.07, 9.91, 13.5], [-0.42, 6.61, 13.5], [-4.49, 6.61, 14.72], [2.99, 3.3, 14.72], [0.0, 3.3, 14.72], [-1.5, 6.61, 14.72], [1.07, 2.08, 14.72], [-2.57, 7.82, 14.72], [1.07, 4.52, 14.72], [3.42, 5.39, 14.72], [-0.42, 6.61, 15.94], [-1.07, 9.91, 15.94], [-4.07, 6.61, 16.8], [2.57, 3.3, 16.8], [-1.5, 9.91, 18.02], [0.0, 0.0, 18.02], [-2.99, 6.61, 18.02], [1.5, 3.3, 18.02], [4.07, 5.39, 18.02], [0.42, 4.52, 18.02], [-1.92, 7.82, 18.02], [0.42, 2.08, 18.02], [2.57, 3.3, 19.24], [-4.07, 6.61, 19.24], [-1.07, 9.91, 20.1], [-0.42, 6.61, 20.1], [-4.48, 6.6, 21.29], [-2.99, 9.91, 21.34], [0.01, 3.3, 21.3], [-1.5, 6.6, 21.31], [1.06, 2.08, 21.33], [-2.57, 7.82, 21.32], [1.06, 4.53, 21.32], [3.42, 5.4, 21.31], [-0.43, 6.58, 22.55], [-1.1, 9.92, 22.56], [-4.03, 6.6, 23.38], [2.49, 3.33, 23.41], [-1.51, 9.93, 24.79], [-5.97, 6.59, 24.52], [-3.07, 6.6, 24.71], [1.46, 3.3, 24.66], [4.07, 5.43, 24.81], [0.35, 4.51, 24.74], [-1.91, 7.77, 24.79], [0.32, 2.12, 24.67], [2.55, 3.23, 25.83], [1.75, 6.7, 25.84], [-1.24, 3.3, 6.94], [5.73, 6.6, 6.94], [1.43, 6.6, 8.16], [-2.92, 3.3, 8.16], [-0.03, 9.91, 8.0], [4.52, 6.6, 8.0], [1.11, 8.72, 7.98], [3.39, 7.79, 7.99], [1.11, 11.1, 7.98], [-2.6, 5.41, 7.98], [5.5, 6.6, 9.35], [-1.01, 3.3, 9.35], [1.9, 6.6, 10.2], [2.59, 9.91, 10.2], [-1.48, 3.3, 11.41], [-0.02, 6.61, 11.41], [2.99, 6.6, 11.41], [1.51, 9.91, 11.41], [-1.93, 5.38, 11.42], [0.44, 11.13, 11.42], [4.06, 7.83, 11.42], [0.44, 8.69, 11.42], [2.57, 9.91, 12.63], [1.92, 6.61, 12.63], [-1.07, 3.3, 13.5], [5.57, 6.61, 13.5], [1.5, 6.61, 14.72], [-2.99, 3.3, 14.72], [0.0, 9.91, 14.72], [4.49, 6.61, 14.72], [1.07, 8.69, 14.72], [3.42, 7.82, 14.72], [1.07, 11.13, 14.72], [-2.57, 5.39, 14.72], [5.57, 6.61, 15.94], [-1.07, 3.3, 15.94], [1.92, 6.61, 16.8], [2.57, 9.91, 16.8], [-1.5, 3.3, 18.02], [0.0, 6.61, 18.02], [2.99, 6.61, 18.02], [1.5, 9.91, 18.02], [-1.92, 5.39, 18.02], [0.42, 11.13, 18.02], [4.07, 7.82, 18.02], [0.42, 8.69, 18.02], [2.57, 9.91, 19.24], [1.92, 6.61, 19.24], [-1.07, 3.3, 20.1], [5.57, 6.61, 20.1], [1.51, 6.61, 21.3], [2.97, 9.91, 21.27], [-0.03, 9.91, 21.34], [4.48, 6.61, 21.3], [1.05, 8.69, 21.34], [3.42, 7.83, 21.33], [1.05, 11.13, 21.33], [-2.57, 5.38, 21.31], [5.55, 6.61, 22.54], [-1.08, 3.32, 22.53], [1.96, 6.56, 23.42], [2.55, 9.93, 23.36], [-1.58, 3.31, 24.51], [0.0, 6.61, 24.56], [2.94, 6.61, 24.74], [1.49, 9.9, 24.6], [-1.97, 5.38, 24.77], [0.43, 11.13, 24.64], [4.06, 7.81, 24.77], [0.41, 8.68, 24.56], [2.6, 9.82, 25.78], [-4.26, 6.69, 25.8], [1.6, 11.39, 49.06], [-2.38, 3.65, 48.8], [1.62, 7.0, 48.14], [1.61, 10.64, 47.01], [-2.39, 2.88, 46.78], [-4.38, 5.81, 45.46], [-2.38, 4.6, 45.15], [1.61, 8.17, 44.22], [-4.38, 5.15, 43.27], [-2.39, 4.0, 42.89], [3.6, 6.89, 41.74], [-2.39, 5.74, 41.36], [1.61, 9.35, 40.41], [3.6, 6.33, 39.46], [-2.39, 5.18, 39.08], [3.6, 8.07, 37.92], [1.61, 6.93, 37.55], [1.61, 10.53, 36.59], [3.6, 7.52, 35.64], [1.61, 6.36, 35.27], [-2.38, 2.65, 34.11], [1.61, 8.11, 33.73], [-4.43, 5.08, 32.82], [3.56, 8.73, 31.84], [1.62, 7.54, 31.42], [-2.37, 3.86, 30.25], [1.51, 9.33, 29.94], [-4.53, 6.27, 29.14], [-2.3, 3.04, 28.25], [1.85, 8.53, 27.76], [-0.4, 4.79, 49.06], [1.61, 3.65, 48.8], [5.61, 7.0, 48.14], [-0.39, 4.04, 47.01], [1.61, 2.88, 46.78], [-0.39, 5.81, 45.46], [1.61, 4.6, 45.15], [-0.39, 1.56, 44.22], [-0.39, 5.15, 43.27], [1.61, 4.0, 42.89], [-4.38, 6.89, 41.74], [1.61, 5.74, 41.36], [-0.39, 2.74, 40.41], [-4.38, 6.33, 39.46], [1.61, 5.18, 39.08], [-4.38, 8.07, 37.92], [5.6, 6.93, 37.55], [-0.39, 3.92, 36.59], [-4.38, 7.52, 35.64], [5.6, 6.36, 35.27], [1.61, 2.65, 34.11], [-0.39, 1.5, 33.73], [-0.42, 5.14, 32.83], [1.6, 2.12, 31.84], [-0.34, 0.93, 31.51], [1.63, 3.9, 30.3], [-0.39, 2.69, 30.06], [-0.47, 6.34, 28.9], [1.51, 3.13, 28.3], [-0.32, 1.89, 28.03], [3.59, 4.79, 49.06], [-0.39, 10.25, 48.8], [-2.38, 7.0, 48.14], [3.61, 4.04, 47.01], [-0.39, 9.48, 46.78], [3.6, 5.81, 45.46], [-0.39, 11.21, 45.15], [-2.39, 8.17, 44.22], [3.6, 5.15, 43.27], [-0.39, 10.6, 42.89], [-0.39, 6.89, 41.74], [-0.39, 12.35, 41.36], [-2.39, 9.35, 40.41], [-0.39, 6.33, 39.46], [-0.39, 11.79, 39.08], [-0.39, 8.07, 37.92], [-2.39, 6.93, 37.55], [-2.39, 10.53, 36.59], [-0.39, 7.52, 35.64], [-2.39, 6.36, 35.27], [-0.39, 9.25, 34.11], [-2.39, 8.11, 33.73], [3.6, 5.11, 32.79], [-0.37, 8.72, 31.88], [-2.33, 7.53, 31.3], [-0.33, 10.54, 30.56], [-2.29, 9.36, 29.88], [3.54, 6.34, 28.83], [-1.01, 9.73, 26.74], [-2.6, 8.66, 27.68]], "relaxed_positions_A": [[-1.24, 9.91, 6.94], [-0.26, 6.6, 6.94], [-4.56, 6.6, 8.16], [-2.92, 9.91, 8.16], [-0.03, 3.3, 8.0], [-1.47, 6.6, 8.0], [1.11, 2.11, 7.98], [-2.6, 7.79, 7.99], [1.11, 4.49, 7.98], [3.39, 5.41, 7.98], [-0.49, 6.6, 9.35], [-1.01, 9.91, 9.35], [-4.09, 6.6, 10.2], [2.59, 3.3, 10.2], [-1.48, 9.91, 11.41], [5.97, 6.61, 11.41], [-3.0, 6.6, 11.41], [1.51, 3.3, 11.41], [4.06, 5.38, 11.42], [0.44, 4.52, 11.42], [-1.93, 7.83, 11.42], [0.44, 2.08, 11.42], [2.57, 3.3, 12.63], [-4.07, 6.61, 12.63], [-1.07, 9.91, 13.5], [-0.42, 6.61, 13.5], [-4.49, 6.61, 14.72], [2.99, 3.3, 14.72], [0.0, 3.3, 14.72], [-1.5, 6.61, 14.72], [1.07, 2.08, 14.72], [-2.57, 7.82, 14.72], [1.07, 4.52, 14.72], [3.42, 5.39, 14.72], [-0.42, 6.61, 15.94], [-1.07, 9.91, 15.94], [-4.07, 6.61, 16.8], [2.57, 3.3, 16.8], [-1.5, 9.91, 18.02], [0.0, 0.0, 18.02], [-2.99, 6.61, 18.02], [1.5, 3.3, 18.02], [4.07, 5.39, 18.02], [0.42, 4.52, 18.02], [-1.92, 7.82, 18.02], [0.42, 2.08, 18.02], [2.57, 3.3, 19.24], [-4.07, 6.61, 19.24], [-1.07, 9.91, 20.1], [-0.42, 6.61, 20.1], [-4.48, 6.6, 21.31], [-2.99, 9.91, 21.36], [0.0, 3.3, 21.31], [-1.5, 6.6, 21.32], [1.06, 2.07, 21.32], [-2.57, 7.82, 21.32], [1.06, 4.53, 21.31], [3.42, 5.4, 21.31], [-0.42, 6.58, 22.55], [-1.11, 9.92, 22.56], [-4.03, 6.61, 23.38], [2.47, 3.33, 23.39], [-1.5, 9.92, 24.84], [-5.97, 6.59, 24.55], [-3.07, 6.6, 24.72], [1.46, 3.3, 24.66], [4.08, 5.42, 24.81], [0.34, 4.51, 24.74], [-1.91, 7.77, 24.79], [0.31, 2.12, 24.68], [2.55, 3.22, 25.83], [1.74, 6.69, 25.83], [-1.24, 3.3, 6.94], [5.73, 6.6, 6.94], [1.43, 6.6, 8.16], [-2.92, 3.3, 8.16], [-0.03, 9.91, 8.0], [4.52, 6.6, 8.0], [1.11, 8.72, 7.98], [3.39, 7.79, 7.99], [1.11, 11.1, 7.98], [-2.6, 5.41, 7.98], [5.5, 6.6, 9.35], [-1.01, 3.3, 9.35], [1.9, 6.6, 10.2], [2.59, 9.91, 10.2], [-1.48, 3.3, 11.41], [-0.02, 6.61, 11.41], [2.99, 6.6, 11.41], [1.51, 9.91, 11.41], [-1.93, 5.38, 11.42], [0.44, 11.13, 11.42], [4.06, 7.83, 11.42], [0.44, 8.69, 11.42], [2.57, 9.91, 12.63], [1.92, 6.61, 12.63], [-1.07, 3.3, 13.5], [5.57, 6.61, 13.5], [1.5, 6.61, 14.72], [-2.99, 3.3, 14.72], [0.0, 9.91, 14.72], [4.49, 6.61, 14.72], [1.07, 8.69, 14.72], [3.42, 7.82, 14.72], [1.07, 11.13, 14.72], [-2.57, 5.39, 14.72], [5.57, 6.61, 15.94], [-1.07, 3.3, 15.94], [1.92, 6.61, 16.8], [2.57, 9.91, 16.8], [-1.5, 3.3, 18.02], [0.0, 6.61, 18.02], [2.99, 6.61, 18.02], [1.5, 9.91, 18.02], [-1.92, 5.39, 18.02], [0.42, 11.13, 18.02], [4.07, 7.82, 18.02], [0.42, 8.69, 18.02], [2.57, 9.91, 19.24], [1.92, 6.61, 19.24], [-1.07, 3.3, 20.1], [5.57, 6.61, 20.1], [1.51, 6.6, 21.32], [2.97, 9.91, 21.29], [-0.03, 9.91, 21.35], [4.49, 6.61, 21.31], [1.06, 8.69, 21.33], [3.43, 7.83, 21.33], [1.06, 11.13, 21.32], [-2.56, 5.38, 21.31], [5.56, 6.61, 22.54], [-1.09, 3.31, 22.53], [1.96, 6.55, 23.41], [2.55, 9.93, 23.36], [-1.58, 3.31, 24.53], [0.0, 6.61, 24.57], [2.94, 6.6, 24.74], [1.5, 9.9, 24.61], [-1.97, 5.39, 24.76], [0.44, 11.13, 24.65], [4.07, 7.8, 24.76], [0.42, 8.68, 24.56], [2.63, 9.81, 25.77], [-4.27, 6.7, 25.8], [1.6, 11.4, 49.12], [-2.38, 3.65, 48.86], [1.62, 7.0, 48.2], [1.61, 10.64, 47.07], [-2.39, 2.88, 46.84], [-4.38, 5.82, 45.52], [-2.38, 4.61, 45.21], [1.61, 8.17, 44.28], [-4.38, 5.16, 43.33], [-2.38, 4.0, 42.95], [3.61, 6.89, 41.79], [-2.38, 5.75, 41.42], [1.61, 9.35, 40.47], [3.6, 6.34, 39.52], [-2.38, 5.18, 39.14], [3.61, 8.08, 37.98], [1.61, 6.93, 37.61], [1.61, 10.53, 36.65], [3.6, 7.52, 35.7], [1.61, 6.37, 35.33], [-2.38, 2.65, 34.17], [1.61, 8.11, 33.79], [-4.43, 5.08, 32.84], [3.57, 8.73, 31.89], [1.63, 7.54, 31.51], [-2.38, 3.86, 30.3], [1.54, 9.32, 29.99], [-4.52, 6.28, 29.15], [-2.31, 3.06, 28.29], [1.83, 8.53, 27.83], [-0.4, 4.79, 49.12], [1.61, 3.65, 48.86], [5.61, 7.0, 48.2], [-0.39, 4.04, 47.07], [1.61, 2.88, 46.84], [-0.39, 5.82, 45.52], [1.61, 4.61, 45.21], [-0.39, 1.56, 44.28], [-0.39, 5.16, 43.33], [1.61, 4.0, 42.95], [-4.38, 6.89, 41.79], [1.61, 5.75, 41.42], [-0.39, 2.75, 40.47], [-4.38, 6.34, 39.52], [1.61, 5.18, 39.14], [-4.38, 8.08, 37.98], [5.6, 6.93, 37.61], [-0.39, 3.93, 36.65], [-4.38, 7.52, 35.7], [5.6, 6.37, 35.33], [1.61, 2.65, 34.17], [-0.39, 1.51, 33.79], [-0.42, 5.16, 32.87], [1.6, 2.13, 31.89], [-0.34, 0.93, 31.57], [1.62, 3.9, 30.31], [-0.39, 2.69, 30.09], [-0.45, 6.37, 28.95], [1.52, 3.15, 28.3], [-0.34, 1.91, 28.05], [3.59, 4.79, 49.12], [-0.39, 10.26, 48.86], [-2.38, 7.0, 48.2], [3.61, 4.04, 47.07], [-0.39, 9.49, 46.84], [3.61, 5.82, 45.52], [-0.39, 11.21, 45.21], [-2.39, 8.17, 44.28], [3.6, 5.16, 43.33], [-0.39, 10.61, 42.95], [-0.39, 6.89, 41.79], [-0.39, 12.35, 41.42], [-2.39, 9.35, 40.47], [-0.39, 6.34, 39.52], [-0.39, 11.79, 39.14], [-0.39, 8.08, 37.98], [-2.38, 6.93, 37.61], [-2.39, 10.53, 36.65], [-0.39, 7.52, 35.7], [-2.38, 6.37, 35.33], [-0.39, 9.26, 34.17], [-2.38, 8.11, 33.79], [3.62, 5.1, 32.81], [-0.37, 8.73, 31.92], [-2.36, 7.53, 31.4], [-0.33, 10.52, 30.59], [-2.32, 9.35, 29.92], [3.55, 6.36, 28.84], [-1.01, 9.73, 26.75], [-2.62, 8.65, 27.75]], "largest_force_eV_per_A": 0.063}, "notes_on_the_results": {"warnings": ["Spin–orbit coupling may close or invert Bi₂O₂Te's gap, so its edges may be out by a few tenths of an eV.", "The joined cell has rearranged, moving an atom of O in Bi₂O₂Te by 1.5 Å, and another search could end elsewhere.", "The crystals have begun to react or mix, and the values include that. These atoms have lost at least half of their shortest bonds to their own crystal, and are bonded to the other: 1 O of Bi₂O₂Te (from Bi to Zr).", "The comparison with measurements had no search of the whole zone, and took every spin–orbit shift from r²SCAN, so it doesn't test how the edges of Bi₂O₂Te are found here."]}, "run_times": ["structure search with the learned potential PET-MAD and D3 (234 atoms): 904 s on 16 vCPUs (AMD EPYC).", "r²SCAN+rVV10 potentials and edges of a bulk crystal in our DFT code, 2 runs (5 to 12 atoms): 5 s each on 16 vCPUs (AMD EPYC, Intel Xeon).", "HSE06 band edges of a bulk crystal in our DFT code, 2 runs (5 to 12 atoms): 6 to 9 s each on 16 vCPUs (AMD EPYC).", "r²SCAN+rVV10 relaxation of a slab in our DFT code, 3 runs (90 to 234 atoms): 74 to 719 s each on 16 vCPUs (AMD EPYC).", "r²SCAN+rVV10 single point of a slab in our DFT code (234 atoms): 315 s on 60 vCPUs (AMD EPYC).", "r²SCAN+rVV10 single point of a slab in our DFT code, 2 runs (90 to 144 atoms): 107 to 394 s each on 16 vCPUs (AMD EPYC, Intel Xeon).", "HSE06 band edges of ZrSiO₄, at listed points and over the zone, in our DFT code (12 atoms): 19 s on 16 vCPUs (AMD EPYC).", "HSE06 band edges of Bi₂O₂Te, at listed points and over the zone, in our DFT code (5 atoms): 12 s on 16 vCPUs (AMD EPYC).", "HSE06 band edges of Bi₂O₂Te over the zone, without and with spin–orbit coupling, each started from r²SCAN, in our DFT code (5 atoms): 234 s on 16 vCPUs (Intel Xeon)."]}